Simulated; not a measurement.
{"series": "Thermal ALD on RuAl(110) with AlH3(N(CH3)3)", "what_changes": "the metal's precursor", "about": "These values are gathered from the members' own records, and the series may have further members that aren't given here. A pair of members is compared in the methods that have both. The methods disagree on it if two put it in opposite orders, each by more than any stated margin, and it's otherwise too close to tell if one is within that margin. Signs are counted likewise. A percentage is null where the mean size is within the margin. Agreement between methods doesn't show that they're right.", "quantities": [{"quantity": "the lowest temperature at which the precursor by itself goes on depositing its metal, or a carbide, nitride, oxide or phosphide of it, in K", "methods_and_checks": ["Our own mean-field simulations of thermal ALD on one face of the film, every 25 °C from 50 to 650 °C, with rate constants from plane-wave DFT: rev-vdW-DF2's structures and vibrations, and each functional's single points. Doses are 10 Pa of the precursor for 2 s and 100 Pa of each co-reactant for 10 s. optB88-vdW is close kin to rev-vdW-DF2, and RPBE has no dispersion, which can give a molecule a false barrier to landing. The model has only the film's own surface and buries free carbon only where a quantity says so, so it can miss the decomposition that ends a real window. It assumes that by-products never return, so that an uphill cycle can run, that a dose of Si or B limits itself, and that just one layer of a compound film can react in a cycle, and mixes freely. It also assumes that H and a co-reactant's own species don't crowd the precursor's, though in DFT's layers they do. Many windows rest on that, so a note gives rev-vdW-DF2's value with shared crowding where it differs. Each cycle has its own list of steps, whose choice can change a carbon-bearing precursor's growth hundreds of times, and decide whether there is any. A full layer can jam, since a step's products need their whole size in it, which can give a false lack of growth. Growth can be very sensitive to those sizes: making one residue 7% smaller cut one cycle's a hundredfold, and giving fragments that differ only in H their own sizes, in place of one, moved some onsets by over 200 K, in several functionals alike. Growth counts as the film's where it's near its composition, the precursor doesn't go on depositing with its residues, and no one foreign solid stays favoured, with over one atom a nm² of its foreign elements on the face, through all the doses (in unlimited growth, the precursor's) of the last cycle, or of most of the last ones where they swing. One usually is after some dose, so a real film may be impure. Growth doesn't count as self-limited where a longer dose of the precursor, or of a co-reactant with Al or Zn, was found to raise the deposit steeply, to several layers. All four functionals put every checked deposition from a halide, a carbonyl or RuO4 too far uphill, by about half of its enthalpy's mean size, so a lack of growth, or etching, may be false even where they agree. This model missed our pass mark against published processes (70% of each outcome right, and temperatures within 50 K, better than guessing their median and 75% in order). So did an earlier version, whose cases guided its changes. It ran at its own doses, on flat faces, and is fitted to no case, but wasn't built blind to any. Growth counted, self-limited or not, at any temperature that the paper tried, unless one foreign solid stayed favoured. The figures are rev-vdW-DF2's. Its new cases are too few for a pass. Of 6 processes that grew the metal, it grew it in 3, but all of those are just old cases with one more dose. In 6 that grew an oxide or a nitride, it grew no metal, but nothing else either. For 7 precursors, its temperatures of decomposition were a mean 219 K from the published ones (42% of the absolute temperature; +162 K with its sign), or 120 K (23%; +40 K) if their carbon can become graphite, against 85 K for guessing their median. Many of the published ones are only upper bounds, and one is disputed. On the old cases, which are no test of the changes, it grew the metal in 19 of the 24 that did (RPBE in 4, and rev-vdW-DF2 in 2 if every adsorbate crowds every other), and wrongly in 3 of the 11 that didn't. It was off by 78 K (16%; +58 K) in 18 lowest reported temperatures of growth, against 47 K for guessing, and by 267 K (50%; +255 K) in 8 of decomposition, or 126 K (24%; +37 K) with graphite, against 86 K. Temperatures outside 50 to 650 °C count as those ends, and without graphite 9 of the 15 precursors didn't decompose below 650 °C. Most of the processes that grew the metal burn the ligands of Ru, Rh or Ir, and none confirms the model's growth from a chloride, or of a silicide or an aluminide. The model also missed our pass mark on published processes for Co, Cu, Ni, Pt, W and four nitrides, with no silicide or aluminide among them. They were listed beforehand, but the model was then changed after runs on closely related cycles, and a few weren't calculated. In rev-vdW-DF2 it grew the metal in 13 of 15 that did (7 if every adsorbate crowds every other, and 4 in RPBE), though two of those were only a Cu precursor's own decomposition. The count stayed at 13 until more of nitrogen's steps were added, which made it 14, but that came after these results had been seen, so the gain is no test. It grew the metal in just 2 of 12 more that had been set aside as poorer tests. It grew a conducting nitride in 2 of 10 that did, and only from 450 °C. Of 28 that gave an oxide, another nitride or nothing, it wrongly grew the conductor in 11 (4 with that crowding), and nothing in 14. With O₂ or O₃ as the only co-reactant, all 12 processes of Co, Cu, Ni and W really gave oxides, but it gave the metal in 7. It was off by a mean 122 K (23% of the absolute temperature; +89 K with its sign) in 11 lowest reported temperatures of growth, most of all on the nitrides, against 79 K for guessing their median. In 11 temperatures of decomposition, many only bounds and none on Cu or Ni, it was off by 264 K (51%; +264 K), or 135 K (26%; +84 K) with graphite, against 66 K. Those figures count as 650 °C the 2 that didn't grow below that, and the 7 that didn't decompose (1 with graphite)."], "members": [{"member": "Ru(C6H6)(chd)", "note": "No temperature can be given in rev-vdW-DF2, r²SCAN+rVV10, optB88-vdW and RPBE. The precursor's carbon has no sink in the model's main runs, so any that stays shuts the face, and limits the growth by assumption. A lack of deposition by the precursor alone, or a window's upper end, is therefore no sign that it's stable. In the other limit, if its carbon can also become graphite with no barrier, which may be too easy, the precursor alone first goes on depositing at 250 °C in rev-vdW-DF2. Only bare C atoms and chains become graphite, so any other fragments can jam the face, and delay that by over 100 K."}, {"member": "Ru(CO)5", "note": "Perhaps lower in RPBE. Any metal from the precursor by itself grows at this compound face's rates, though it would soon cover the face, so such growth may be false. The precursor's carbon has no sink in the model's main runs, so any that stays shuts the face, and limits the growth by assumption. A lack of deposition by the precursor alone, or a window's upper end, is therefore no sign that it's stable. In the other limit, if its carbon can also become graphite with no barrier, which may be too easy, the precursor alone first goes on depositing at 125 °C in rev-vdW-DF2. Only bare C atoms and chains become graphite, so any other fragments can jam the face, and delay that by over 100 K.", "rev-vdW-DF2": 398.0, "r²SCAN+rVV10": 423.0, "optB88-vdW": 373.0, "RPBE": 323.0}, {"member": "Ru(EtCp)2", "note": "No temperature can be given in rev-vdW-DF2, r²SCAN+rVV10, optB88-vdW and RPBE. The precursor's carbon has no sink in the model's main runs, so any that stays shuts the face, and limits the growth by assumption. A lack of deposition by the precursor alone, or a window's upper end, is therefore no sign that it's stable. In the other limit, if its carbon can also become graphite with no barrier, which may be too easy, the precursor alone first goes on depositing at 225 °C in rev-vdW-DF2. Only bare C atoms and chains become graphite, so any other fragments can jam the face, and delay that by over 100 K."}, {"member": "Ru(Me-amd)2(CO)2", "note": "No temperature can be given in rev-vdW-DF2, r²SCAN+rVV10, optB88-vdW and RPBE. As the precursor lands, a ligand already lets go of much of its hold on the metal, so its binding includes that, and its first barriers aren't those of the whole molecule. Whether a search finds such a form is partly chance, and can make similar precursors' binding differ by over 2 eV. The precursor's carbon has no sink in the model's main runs, so any that stays shuts the face, and limits the growth by assumption. A lack of deposition by the precursor alone, or a window's upper end, is therefore no sign that it's stable. In the other limit, if its carbon can also become graphite with no barrier, which may be too easy, the precursor alone first goes on depositing at 200 °C in rev-vdW-DF2. Only bare C atoms and chains become graphite, so any other fragments can jam the face, and delay that by over 100 K."}, {"member": "Ru(acac)2(CO)2", "note": "No temperature can be given in rev-vdW-DF2, r²SCAN+rVV10, optB88-vdW and RPBE. The precursor's carbon has no sink in the model's main runs, so any that stays shuts the face, and limits the growth by assumption. A lack of deposition by the precursor alone, or a window's upper end, is therefore no sign that it's stable. In the other limit, if its carbon can also become graphite with no barrier, which may be too easy, the precursor alone first goes on depositing at 450 °C in rev-vdW-DF2. Only bare C atoms and chains become graphite, so any other fragments can jam the face, and delay that by over 100 K."}, {"member": "Ru(acac)3", "note": "No temperature can be given in rev-vdW-DF2, r²SCAN+rVV10, optB88-vdW and RPBE. As the precursor lands, a ligand already lets go of much of its hold on the metal, so its binding includes that, and its first barriers aren't those of the whole molecule. Whether a search finds such a form is partly chance, and can make similar precursors' binding differ by over 2 eV. The precursor's carbon has no sink in the model's main runs, so any that stays shuts the face, and limits the growth by assumption. A lack of deposition by the precursor alone, or a window's upper end, is therefore no sign that it's stable. In the other limit, if its carbon can also become graphite with no barrier, which may be too easy, the precursor alone first goes on depositing at 500 °C in rev-vdW-DF2. Only bare C atoms and chains become graphite, so any other fragments can jam the face, and delay that by over 100 K."}, {"member": "Ru(chd)(CO)3", "note": "Any metal from the precursor by itself grows at this compound face's rates, though it would soon cover the face, so such growth may be false. The precursor's carbon has no sink in the model's main runs, so any that stays shuts the face, and limits the growth by assumption. A lack of deposition by the precursor alone, or a window's upper end, is therefore no sign that it's stable. In the other limit, if its carbon can also become graphite with no barrier, which may be too easy, the precursor alone first goes on depositing at 175 °C in rev-vdW-DF2. Only bare C atoms and chains become graphite, so any other fragments can jam the face, and delay that by over 100 K.", "rev-vdW-DF2": 473.0, "r²SCAN+rVV10": 498.0, "optB88-vdW": 423.0, "RPBE": 448.0}, {"member": "Ru(dmbd)(CO)3", "note": "No temperature can be given in rev-vdW-DF2, r²SCAN+rVV10, optB88-vdW and RPBE. The precursor's carbon has no sink in the model's main runs, so any that stays shuts the face, and limits the growth by assumption. A lack of deposition by the precursor alone, or a window's upper end, is therefore no sign that it's stable. In the other limit, if its carbon can also become graphite with no barrier, which may be too easy, the precursor alone first goes on depositing at 175 °C in rev-vdW-DF2. Only bare C atoms and chains become graphite, so any other fragments can jam the face, and delay that by over 100 K."}, {"member": "Ru(tmm)(CO)3", "note": "No temperature can be given in rev-vdW-DF2, r²SCAN+rVV10, optB88-vdW and RPBE. The precursor's carbon has no sink in the model's main runs, so any that stays shuts the face, and limits the growth by assumption. A lack of deposition by the precursor alone, or a window's upper end, is therefore no sign that it's stable. In the other limit, if its carbon can also become graphite with no barrier, which may be too easy, the precursor alone first goes on depositing at 150 °C in rev-vdW-DF2. Only bare C atoms and chains become graphite, so any other fragments can jam the face, and delay that by over 100 K."}, {"member": "Ru3(CO)12", "note": "Perhaps lower in RPBE. Any metal from the precursor by itself grows at this compound face's rates, though it would soon cover the face, so such growth may be false. The precursor's carbon has no sink in the model's main runs, so any that stays shuts the face, and limits the growth by assumption. A lack of deposition by the precursor alone, or a window's upper end, is therefore no sign that it's stable. In the other limit, if its carbon can also become graphite with no barrier, which may be too easy, the precursor alone first goes on depositing at 150 °C in rev-vdW-DF2. Only bare C atoms and chains become graphite, so any other fragments can jam the face, and delay that by over 100 K.", "rev-vdW-DF2": 423.0, "r²SCAN+rVV10": 473.0, "optB88-vdW": 398.0, "RPBE": 323.0}, {"member": "RuCl4", "note": "Any metal from the precursor by itself grows at this compound face's rates, though it would soon cover the face, so such growth may be false. RuCl3 (which is assumed to be as volatile as RuI3) leaves as fast as its vapour pressure in the model allows at 400 to 600 °C in rev-vdW-DF2; 350 to 600 °C in r²SCAN+rVV10; 425 to 650 °C in optB88-vdW. That rate is an upper bound, and the pressure can be several powers of ten off, so any etching, onset or end of growth there is unsure. Each functional takes free RuCl4 at its own lowest spin, with 0 unpaired electrons in rev-vdW-DF2, but 4 in r²SCAN+rVV10. On the face they all began from rev-vdW-DF2's spin, so one that favours another may bind it too weakly, by up to several tenths of an eV.", "rev-vdW-DF2": 523.0, "r²SCAN+rVV10": 598.0, "optB88-vdW": 523.0, "RPBE": 698.0}, {"member": "RuCp2", "note": "No temperature can be given in rev-vdW-DF2, r²SCAN+rVV10, optB88-vdW and RPBE. The precursor's carbon has no sink in the model's main runs, so any that stays shuts the face, and limits the growth by assumption. A lack of deposition by the precursor alone, or a window's upper end, is therefore no sign that it's stable. In the other limit, if its carbon can also become graphite with no barrier, which may be too easy, the precursor alone first goes on depositing at 250 °C in rev-vdW-DF2. Only bare C atoms and chains become graphite, so any other fragments can jam the face, and delay that by over 100 K."}, {"member": "RuF5", "note": "None up to 923 K in rev-vdW-DF2, r²SCAN+rVV10, optB88-vdW and RPBE. AlF or AlF3 leaves as fast as its vapour pressure in the model allows at 375 °C in rev-vdW-DF2; 425 and 500 °C in r²SCAN+rVV10; 425 °C in optB88-vdW; 150 °C in RPBE. That rate is an upper bound, and the pressure can be several powers of ten off, so any etching, onset or end of growth there is unsure."}, {"member": "RuH2(PF3)4", "note": "None up to 923 K in RPBE. With shared crowding, 623 K. Any metal from the precursor by itself grows at this compound face's rates, though it would soon cover the face, so such growth may be false.", "rev-vdW-DF2": 398.0, "r²SCAN+rVV10": 448.0, "optB88-vdW": 373.0}, {"member": "RuO4", "note": "None up to 923 K in rev-vdW-DF2, r²SCAN+rVV10, optB88-vdW and RPBE. RuO3 leaves as fast as its vapour pressure in the model allows at 425 to 450 °C in rev-vdW-DF2; 625 to 650 °C in r²SCAN+rVV10; 450 to 475 and 525 °C in optB88-vdW. That rate is an upper bound, and the pressure can be several powers of ten off, so any etching, onset or end of growth there is unsure. Near or below the simulated amounts of O*, DFT's layers rebuild the face or react, so their saturation is unsure, and a real face may go on reacting."}, {"member": "[RuCl2(CO)3]2", "note": "Any metal from the precursor by itself grows at this compound face's rates, though it would soon cover the face, so such growth may be false. The precursor's carbon has no sink in the model's main runs, so any that stays shuts the face, and limits the growth by assumption. A lack of deposition by the precursor alone, or a window's upper end, is therefore no sign that it's stable. In the other limit, if its carbon can also become graphite with no barrier, which may be too easy, the precursor alone first goes on depositing at 300 °C in rev-vdW-DF2. Only bare C atoms and chains become graphite, so any other fragments can jam the face, and delay that by over 100 K. RuCl3 (which is assumed to be as volatile as RuI3) leaves as fast as its vapour pressure in the model allows at 425 to 525 °C in rev-vdW-DF2; 375 to 625 °C in r²SCAN+rVV10; 425 to 500 °C in optB88-vdW. That rate is an upper bound, and the pressure can be several powers of ten off, so any etching, onset or end of growth there is unsure.", "rev-vdW-DF2": 573.0, "r²SCAN+rVV10": 648.0, "optB88-vdW": 598.0, "RPBE": 523.0}], "agreement": {"margin": 25.0, "all methods but RPBE": {"on_each_member's_sign": {"agree": 6, "disagree": 0}, "on_each_pair's_order": {"agree": 11, "disagree": 0, "too_close_to_tell": 4}}, "all methods": {"on_each_member's_sign": {"agree": 6, "disagree": 0}, "on_each_pair's_order": {"agree": 10, "disagree": 1, "too_close_to_tell": 4}}, "r²SCAN+rVV10 against rev-vdW-DF2": {"on_each_member's_sign": {"agree": 6, "disagree": 0}, "on_each_pair's_order": {"agree": 11, "disagree": 0, "too_close_to_tell": 4}, "mean_difference": 50.0, "mean_absolute_difference_as_percent_of_the_mean_size": 10.8, "mean_absolute_difference_in_changes_between_members_as_percent_of_their_mean_size": 30.8}, "optB88-vdW against rev-vdW-DF2": {"on_each_member's_sign": {"agree": 6, "disagree": 0}, "on_each_pair's_order": {"agree": 11, "disagree": 0, "too_close_to_tell": 4}, "mean_difference": -16.7, "mean_absolute_difference_as_percent_of_the_mean_size": 5.4, "mean_absolute_difference_in_changes_between_members_as_percent_of_their_mean_size": 34.6}, "RPBE against rev-vdW-DF2": {"on_each_member's_sign": {"agree": 5, "disagree": 0}, "on_each_pair's_order": {"agree": 8, "disagree": 1, "too_close_to_tell": 1}, "mean_difference": -15.0, "mean_absolute_difference_as_percent_of_the_mean_size": 17.8, "mean_absolute_difference_in_changes_between_members_as_percent_of_their_mean_size": 133.3}}}, {"quantity": "the lowest temperature at which one dose of the precursor by itself leaves a C atom a nm² in broken ligands, in K", "methods_and_checks": ["Our own mean-field simulations of thermal ALD on one face of the film, every 25 °C from 50 to 650 °C, with rate constants from plane-wave DFT: rev-vdW-DF2's structures and vibrations, and each functional's single points. Doses are 10 Pa of the precursor for 2 s and 100 Pa of each co-reactant for 10 s. optB88-vdW is close kin to rev-vdW-DF2, and RPBE has no dispersion, which can give a molecule a false barrier to landing. The model has only the film's own surface and buries free carbon only where a quantity says so, so it can miss the decomposition that ends a real window. It assumes that by-products never return, so that an uphill cycle can run, that a dose of Si or B limits itself, and that just one layer of a compound film can react in a cycle, and mixes freely. It also assumes that H and a co-reactant's own species don't crowd the precursor's, though in DFT's layers they do. Many windows rest on that, so a note gives rev-vdW-DF2's value with shared crowding where it differs. Each cycle has its own list of steps, whose choice can change a carbon-bearing precursor's growth hundreds of times, and decide whether there is any. A full layer can jam, since a step's products need their whole size in it, which can give a false lack of growth. Growth can be very sensitive to those sizes: making one residue 7% smaller cut one cycle's a hundredfold, and giving fragments that differ only in H their own sizes, in place of one, moved some onsets by over 200 K, in several functionals alike. Growth counts as the film's where it's near its composition, the precursor doesn't go on depositing with its residues, and no one foreign solid stays favoured, with over one atom a nm² of its foreign elements on the face, through all the doses (in unlimited growth, the precursor's) of the last cycle, or of most of the last ones where they swing. One usually is after some dose, so a real film may be impure. Growth doesn't count as self-limited where a longer dose of the precursor, or of a co-reactant with Al or Zn, was found to raise the deposit steeply, to several layers. All four functionals put every checked deposition from a halide, a carbonyl or RuO4 too far uphill, by about half of its enthalpy's mean size, so a lack of growth, or etching, may be false even where they agree. This model missed our pass mark against published processes (70% of each outcome right, and temperatures within 50 K, better than guessing their median and 75% in order). So did an earlier version, whose cases guided its changes. It ran at its own doses, on flat faces, and is fitted to no case, but wasn't built blind to any. Growth counted, self-limited or not, at any temperature that the paper tried, unless one foreign solid stayed favoured. The figures are rev-vdW-DF2's. Its new cases are too few for a pass. Of 6 processes that grew the metal, it grew it in 3, but all of those are just old cases with one more dose. In 6 that grew an oxide or a nitride, it grew no metal, but nothing else either. For 7 precursors, its temperatures of decomposition were a mean 219 K from the published ones (42% of the absolute temperature; +162 K with its sign), or 120 K (23%; +40 K) if their carbon can become graphite, against 85 K for guessing their median. Many of the published ones are only upper bounds, and one is disputed. On the old cases, which are no test of the changes, it grew the metal in 19 of the 24 that did (RPBE in 4, and rev-vdW-DF2 in 2 if every adsorbate crowds every other), and wrongly in 3 of the 11 that didn't. It was off by 78 K (16%; +58 K) in 18 lowest reported temperatures of growth, against 47 K for guessing, and by 267 K (50%; +255 K) in 8 of decomposition, or 126 K (24%; +37 K) with graphite, against 86 K. Temperatures outside 50 to 650 °C count as those ends, and without graphite 9 of the 15 precursors didn't decompose below 650 °C. Most of the processes that grew the metal burn the ligands of Ru, Rh or Ir, and none confirms the model's growth from a chloride, or of a silicide or an aluminide. The model also missed our pass mark on published processes for Co, Cu, Ni, Pt, W and four nitrides, with no silicide or aluminide among them. They were listed beforehand, but the model was then changed after runs on closely related cycles, and a few weren't calculated. In rev-vdW-DF2 it grew the metal in 13 of 15 that did (7 if every adsorbate crowds every other, and 4 in RPBE), though two of those were only a Cu precursor's own decomposition. The count stayed at 13 until more of nitrogen's steps were added, which made it 14, but that came after these results had been seen, so the gain is no test. It grew the metal in just 2 of 12 more that had been set aside as poorer tests. It grew a conducting nitride in 2 of 10 that did, and only from 450 °C. Of 28 that gave an oxide, another nitride or nothing, it wrongly grew the conductor in 11 (4 with that crowding), and nothing in 14. With O₂ or O₃ as the only co-reactant, all 12 processes of Co, Cu, Ni and W really gave oxides, but it gave the metal in 7. It was off by a mean 122 K (23% of the absolute temperature; +89 K with its sign) in 11 lowest reported temperatures of growth, most of all on the nitrides, against 79 K for guessing their median. In 11 temperatures of decomposition, many only bounds and none on Cu or Ni, it was off by 264 K (51%; +264 K), or 135 K (26%; +84 K) with graphite, against 66 K. Those figures count as 650 °C the 2 that didn't grow below that, and the 7 that didn't decompose (1 with graphite)."], "members": [{"member": "Ru(C6H6)(chd)", "note": "None up to 923 K in RPBE. Perhaps lower in rev-vdW-DF2, r²SCAN+rVV10 and optB88-vdW. The precursor's carbon has no sink in the model's main runs, so any that stays shuts the face, and limits the growth by assumption. A lack of deposition by the precursor alone, or a window's upper end, is therefore no sign that it's stable. In the other limit, if its carbon can also become graphite with no barrier, which may be too easy, the precursor alone first goes on depositing at 250 °C in rev-vdW-DF2. Only bare C atoms and chains become graphite, so any other fragments can jam the face, and delay that by over 100 K.", "rev-vdW-DF2": 323.0, "r²SCAN+rVV10": 323.0, "optB88-vdW": 323.0}, {"member": "Ru(CO)5", "note": "Any metal from the precursor by itself grows at this compound face's rates, though it would soon cover the face, so such growth may be false. The precursor's carbon has no sink in the model's main runs, so any that stays shuts the face, and limits the growth by assumption. A lack of deposition by the precursor alone, or a window's upper end, is therefore no sign that it's stable. In the other limit, if its carbon can also become graphite with no barrier, which may be too easy, the precursor alone first goes on depositing at 125 °C in rev-vdW-DF2. Only bare C atoms and chains become graphite, so any other fragments can jam the face, and delay that by over 100 K.", "rev-vdW-DF2": 673.0, "r²SCAN+rVV10": 698.0, "optB88-vdW": 673.0, "RPBE": 848.0}, {"member": "Ru(EtCp)2", "note": "None up to 923 K in RPBE. Perhaps lower in rev-vdW-DF2, r²SCAN+rVV10 and optB88-vdW. The precursor's carbon has no sink in the model's main runs, so any that stays shuts the face, and limits the growth by assumption. A lack of deposition by the precursor alone, or a window's upper end, is therefore no sign that it's stable. In the other limit, if its carbon can also become graphite with no barrier, which may be too easy, the precursor alone first goes on depositing at 225 °C in rev-vdW-DF2. Only bare C atoms and chains become graphite, so any other fragments can jam the face, and delay that by over 100 K.", "rev-vdW-DF2": 323.0, "r²SCAN+rVV10": 323.0, "optB88-vdW": 323.0}, {"member": "Ru(Me-amd)2(CO)2", "note": "Perhaps lower in rev-vdW-DF2, r²SCAN+rVV10, optB88-vdW and RPBE. As the precursor lands, a ligand already lets go of much of its hold on the metal, so its binding includes that, and its first barriers aren't those of the whole molecule. Whether a search finds such a form is partly chance, and can make similar precursors' binding differ by over 2 eV. The precursor's carbon has no sink in the model's main runs, so any that stays shuts the face, and limits the growth by assumption. A lack of deposition by the precursor alone, or a window's upper end, is therefore no sign that it's stable. In the other limit, if its carbon can also become graphite with no barrier, which may be too easy, the precursor alone first goes on depositing at 200 °C in rev-vdW-DF2. Only bare C atoms and chains become graphite, so any other fragments can jam the face, and delay that by over 100 K.", "rev-vdW-DF2": 323.0, "r²SCAN+rVV10": 323.0, "optB88-vdW": 323.0, "RPBE": 323.0}, {"member": "Ru(acac)2(CO)2", "note": "None up to 923 K in RPBE. Perhaps lower in rev-vdW-DF2, r²SCAN+rVV10 and optB88-vdW. The precursor's carbon has no sink in the model's main runs, so any that stays shuts the face, and limits the growth by assumption. A lack of deposition by the precursor alone, or a window's upper end, is therefore no sign that it's stable. In the other limit, if its carbon can also become graphite with no barrier, which may be too easy, the precursor alone first goes on depositing at 450 °C in rev-vdW-DF2. Only bare C atoms and chains become graphite, so any other fragments can jam the face, and delay that by over 100 K.", "rev-vdW-DF2": 323.0, "r²SCAN+rVV10": 323.0, "optB88-vdW": 323.0}, {"member": "Ru(acac)3", "note": "None up to 923 K in RPBE. Perhaps lower in rev-vdW-DF2, r²SCAN+rVV10 and optB88-vdW. As the precursor lands, a ligand already lets go of much of its hold on the metal, so its binding includes that, and its first barriers aren't those of the whole molecule. Whether a search finds such a form is partly chance, and can make similar precursors' binding differ by over 2 eV. The precursor's carbon has no sink in the model's main runs, so any that stays shuts the face, and limits the growth by assumption. A lack of deposition by the precursor alone, or a window's upper end, is therefore no sign that it's stable. In the other limit, if its carbon can also become graphite with no barrier, which may be too easy, the precursor alone first goes on depositing at 500 °C in rev-vdW-DF2. Only bare C atoms and chains become graphite, so any other fragments can jam the face, and delay that by over 100 K.", "rev-vdW-DF2": 323.0, "r²SCAN+rVV10": 323.0, "optB88-vdW": 323.0}, {"member": "Ru(chd)(CO)3", "note": "Perhaps lower in rev-vdW-DF2 and optB88-vdW. Any metal from the precursor by itself grows at this compound face's rates, though it would soon cover the face, so such growth may be false. The precursor's carbon has no sink in the model's main runs, so any that stays shuts the face, and limits the growth by assumption. A lack of deposition by the precursor alone, or a window's upper end, is therefore no sign that it's stable. In the other limit, if its carbon can also become graphite with no barrier, which may be too easy, the precursor alone first goes on depositing at 175 °C in rev-vdW-DF2. Only bare C atoms and chains become graphite, so any other fragments can jam the face, and delay that by over 100 K.", "rev-vdW-DF2": 323.0, "r²SCAN+rVV10": 348.0, "optB88-vdW": 323.0, "RPBE": 348.0}, {"member": "Ru(dmbd)(CO)3", "note": "The precursor's carbon has no sink in the model's main runs, so any that stays shuts the face, and limits the growth by assumption. A lack of deposition by the precursor alone, or a window's upper end, is therefore no sign that it's stable. In the other limit, if its carbon can also become graphite with no barrier, which may be too easy, the precursor alone first goes on depositing at 175 °C in rev-vdW-DF2. Only bare C atoms and chains become graphite, so any other fragments can jam the face, and delay that by over 100 K.", "rev-vdW-DF2": 423.0, "r²SCAN+rVV10": 423.0, "optB88-vdW": 448.0, "RPBE": 398.0}, {"member": "Ru(tmm)(CO)3", "note": "Perhaps lower in rev-vdW-DF2, r²SCAN+rVV10, optB88-vdW and RPBE. The precursor's carbon has no sink in the model's main runs, so any that stays shuts the face, and limits the growth by assumption. A lack of deposition by the precursor alone, or a window's upper end, is therefore no sign that it's stable. In the other limit, if its carbon can also become graphite with no barrier, which may be too easy, the precursor alone first goes on depositing at 150 °C in rev-vdW-DF2. Only bare C atoms and chains become graphite, so any other fragments can jam the face, and delay that by over 100 K.", "rev-vdW-DF2": 323.0, "r²SCAN+rVV10": 323.0, "optB88-vdW": 323.0, "RPBE": 323.0}, {"member": "Ru3(CO)12", "note": "Any metal from the precursor by itself grows at this compound face's rates, though it would soon cover the face, so such growth may be false. The precursor's carbon has no sink in the model's main runs, so any that stays shuts the face, and limits the growth by assumption. A lack of deposition by the precursor alone, or a window's upper end, is therefore no sign that it's stable. In the other limit, if its carbon can also become graphite with no barrier, which may be too easy, the precursor alone first goes on depositing at 150 °C in rev-vdW-DF2. Only bare C atoms and chains become graphite, so any other fragments can jam the face, and delay that by over 100 K.", "rev-vdW-DF2": 673.0, "r²SCAN+rVV10": 698.0, "optB88-vdW": 673.0, "RPBE": 848.0}, {"member": "RuCp2", "note": "None up to 923 K in RPBE. Perhaps lower in rev-vdW-DF2, r²SCAN+rVV10 and optB88-vdW. The precursor's carbon has no sink in the model's main runs, so any that stays shuts the face, and limits the growth by assumption. A lack of deposition by the precursor alone, or a window's upper end, is therefore no sign that it's stable. In the other limit, if its carbon can also become graphite with no barrier, which may be too easy, the precursor alone first goes on depositing at 250 °C in rev-vdW-DF2. Only bare C atoms and chains become graphite, so any other fragments can jam the face, and delay that by over 100 K.", "rev-vdW-DF2": 323.0, "r²SCAN+rVV10": 323.0, "optB88-vdW": 323.0}, {"member": "[RuCl2(CO)3]2", "note": "None up to 923 K in rev-vdW-DF2, r²SCAN+rVV10, optB88-vdW and RPBE. Any metal from the precursor by itself grows at this compound face's rates, though it would soon cover the face, so such growth may be false. The precursor's carbon has no sink in the model's main runs, so any that stays shuts the face, and limits the growth by assumption. A lack of deposition by the precursor alone, or a window's upper end, is therefore no sign that it's stable. In the other limit, if its carbon can also become graphite with no barrier, which may be too easy, the precursor alone first goes on depositing at 300 °C in rev-vdW-DF2. Only bare C atoms and chains become graphite, so any other fragments can jam the face, and delay that by over 100 K. RuCl3 (which is assumed to be as volatile as RuI3) leaves as fast as its vapour pressure in the model allows at 425 to 525 °C in rev-vdW-DF2; 375 to 625 °C in r²SCAN+rVV10; 425 to 500 °C in optB88-vdW. That rate is an upper bound, and the pressure can be several powers of ten off, so any etching, onset or end of growth there is unsure."}], "agreement": {"margin": 25.0, "all methods but RPBE": {"on_each_member's_sign": {"agree": 11, "disagree": 0}, "on_each_pair's_order": {"agree": 26, "disagree": 0, "too_close_to_tell": 29}}, "all methods": {"on_each_member's_sign": {"agree": 11, "disagree": 0}, "on_each_pair's_order": {"agree": 26, "disagree": 0, "too_close_to_tell": 29}}, "r²SCAN+rVV10 against rev-vdW-DF2": {"on_each_member's_sign": {"agree": 11, "disagree": 0}, "on_each_pair's_order": {"agree": 26, "disagree": 0, "too_close_to_tell": 29}, "mean_difference": 6.82, "mean_absolute_difference_as_percent_of_the_mean_size": 1.7, "mean_absolute_difference_in_changes_between_members_as_percent_of_their_mean_size": 8.7}, "optB88-vdW against rev-vdW-DF2": {"on_each_member's_sign": {"agree": 11, "disagree": 0}, "on_each_pair's_order": {"agree": 26, "disagree": 0, "too_close_to_tell": 29}, "mean_difference": 2.27, "mean_absolute_difference_as_percent_of_the_mean_size": 0.6, "mean_absolute_difference_in_changes_between_members_as_percent_of_their_mean_size": 3.6}, "RPBE against rev-vdW-DF2": {"on_each_member's_sign": {"agree": 6, "disagree": 0}, "on_each_pair's_order": {"agree": 11, "disagree": 0, "too_close_to_tell": 4}, "mean_difference": 58.3, "mean_absolute_difference_as_percent_of_the_mean_size": 14.6, "mean_absolute_difference_in_changes_between_members_as_percent_of_their_mean_size": 53.4}}}, {"quantity": "the lowest temperature at which the precursor by itself goes on depositing if its carbon can also become graphite with no barrier, in K", "methods_and_checks": ["Our own mean-field simulations of thermal ALD on one face of the film, every 25 °C from 50 to 650 °C, with rate constants from plane-wave DFT: rev-vdW-DF2's structures and vibrations, and each functional's single points. Doses are 10 Pa of the precursor for 2 s and 100 Pa of each co-reactant for 10 s. optB88-vdW is close kin to rev-vdW-DF2, and RPBE has no dispersion, which can give a molecule a false barrier to landing. The model has only the film's own surface and buries free carbon only where a quantity says so, so it can miss the decomposition that ends a real window. It assumes that by-products never return, so that an uphill cycle can run, that a dose of Si or B limits itself, and that just one layer of a compound film can react in a cycle, and mixes freely. It also assumes that H and a co-reactant's own species don't crowd the precursor's, though in DFT's layers they do. Many windows rest on that, so a note gives rev-vdW-DF2's value with shared crowding where it differs. Each cycle has its own list of steps, whose choice can change a carbon-bearing precursor's growth hundreds of times, and decide whether there is any. A full layer can jam, since a step's products need their whole size in it, which can give a false lack of growth. Growth can be very sensitive to those sizes: making one residue 7% smaller cut one cycle's a hundredfold, and giving fragments that differ only in H their own sizes, in place of one, moved some onsets by over 200 K, in several functionals alike. Growth counts as the film's where it's near its composition, the precursor doesn't go on depositing with its residues, and no one foreign solid stays favoured, with over one atom a nm² of its foreign elements on the face, through all the doses (in unlimited growth, the precursor's) of the last cycle, or of most of the last ones where they swing. One usually is after some dose, so a real film may be impure. Growth doesn't count as self-limited where a longer dose of the precursor, or of a co-reactant with Al or Zn, was found to raise the deposit steeply, to several layers. All four functionals put every checked deposition from a halide, a carbonyl or RuO4 too far uphill, by about half of its enthalpy's mean size, so a lack of growth, or etching, may be false even where they agree. This model missed our pass mark against published processes (70% of each outcome right, and temperatures within 50 K, better than guessing their median and 75% in order). So did an earlier version, whose cases guided its changes. It ran at its own doses, on flat faces, and is fitted to no case, but wasn't built blind to any. Growth counted, self-limited or not, at any temperature that the paper tried, unless one foreign solid stayed favoured. The figures are rev-vdW-DF2's. Its new cases are too few for a pass. Of 6 processes that grew the metal, it grew it in 3, but all of those are just old cases with one more dose. In 6 that grew an oxide or a nitride, it grew no metal, but nothing else either. For 7 precursors, its temperatures of decomposition were a mean 219 K from the published ones (42% of the absolute temperature; +162 K with its sign), or 120 K (23%; +40 K) if their carbon can become graphite, against 85 K for guessing their median. Many of the published ones are only upper bounds, and one is disputed. On the old cases, which are no test of the changes, it grew the metal in 19 of the 24 that did (RPBE in 4, and rev-vdW-DF2 in 2 if every adsorbate crowds every other), and wrongly in 3 of the 11 that didn't. It was off by 78 K (16%; +58 K) in 18 lowest reported temperatures of growth, against 47 K for guessing, and by 267 K (50%; +255 K) in 8 of decomposition, or 126 K (24%; +37 K) with graphite, against 86 K. Temperatures outside 50 to 650 °C count as those ends, and without graphite 9 of the 15 precursors didn't decompose below 650 °C. Most of the processes that grew the metal burn the ligands of Ru, Rh or Ir, and none confirms the model's growth from a chloride, or of a silicide or an aluminide. The model also missed our pass mark on published processes for Co, Cu, Ni, Pt, W and four nitrides, with no silicide or aluminide among them. They were listed beforehand, but the model was then changed after runs on closely related cycles, and a few weren't calculated. In rev-vdW-DF2 it grew the metal in 13 of 15 that did (7 if every adsorbate crowds every other, and 4 in RPBE), though two of those were only a Cu precursor's own decomposition. The count stayed at 13 until more of nitrogen's steps were added, which made it 14, but that came after these results had been seen, so the gain is no test. It grew the metal in just 2 of 12 more that had been set aside as poorer tests. It grew a conducting nitride in 2 of 10 that did, and only from 450 °C. Of 28 that gave an oxide, another nitride or nothing, it wrongly grew the conductor in 11 (4 with that crowding), and nothing in 14. With O₂ or O₃ as the only co-reactant, all 12 processes of Co, Cu, Ni and W really gave oxides, but it gave the metal in 7. It was off by a mean 122 K (23% of the absolute temperature; +89 K with its sign) in 11 lowest reported temperatures of growth, most of all on the nitrides, against 79 K for guessing their median. In 11 temperatures of decomposition, many only bounds and none on Cu or Ni, it was off by 264 K (51%; +264 K), or 135 K (26%; +84 K) with graphite, against 66 K. Those figures count as 650 °C the 2 that didn't grow below that, and the 7 that didn't decompose (1 with graphite)."], "members": [{"member": "Ru(C6H6)(chd)", "note": "No temperature can be given in RPBE. With shared crowding, 598 K. The precursor's carbon has no sink in the model's main runs, so any that stays shuts the face, and limits the growth by assumption. A lack of deposition by the precursor alone, or a window's upper end, is therefore no sign that it's stable. In the other limit, if its carbon can also become graphite with no barrier, which may be too easy, the precursor alone first goes on depositing at 250 °C in rev-vdW-DF2. Only bare C atoms and chains become graphite, so any other fragments can jam the face, and delay that by over 100 K.", "rev-vdW-DF2": 523.0, "r²SCAN+rVV10": 473.0, "optB88-vdW": 573.0}, {"member": "Ru(CO)5", "note": "Perhaps lower in RPBE. Any metal from the precursor by itself grows at this compound face's rates, though it would soon cover the face, so such growth may be false. The precursor's carbon has no sink in the model's main runs, so any that stays shuts the face, and limits the growth by assumption. A lack of deposition by the precursor alone, or a window's upper end, is therefore no sign that it's stable. In the other limit, if its carbon can also become graphite with no barrier, which may be too easy, the precursor alone first goes on depositing at 125 °C in rev-vdW-DF2. Only bare C atoms and chains become graphite, so any other fragments can jam the face, and delay that by over 100 K.", "rev-vdW-DF2": 398.0, "r²SCAN+rVV10": 423.0, "optB88-vdW": 373.0, "RPBE": 323.0}, {"member": "Ru(EtCp)2", "note": "No temperature can be given in RPBE. With shared crowding, 773 K. The precursor's carbon has no sink in the model's main runs, so any that stays shuts the face, and limits the growth by assumption. A lack of deposition by the precursor alone, or a window's upper end, is therefore no sign that it's stable. In the other limit, if its carbon can also become graphite with no barrier, which may be too easy, the precursor alone first goes on depositing at 225 °C in rev-vdW-DF2. Only bare C atoms and chains become graphite, so any other fragments can jam the face, and delay that by over 100 K.", "rev-vdW-DF2": 498.0, "r²SCAN+rVV10": 573.0, "optB88-vdW": 498.0}, {"member": "Ru(Me-amd)2(CO)2", "note": "No temperature can be given in RPBE. As the precursor lands, a ligand already lets go of much of its hold on the metal, so its binding includes that, and its first barriers aren't those of the whole molecule. Whether a search finds such a form is partly chance, and can make similar precursors' binding differ by over 2 eV. The precursor's carbon has no sink in the model's main runs, so any that stays shuts the face, and limits the growth by assumption. A lack of deposition by the precursor alone, or a window's upper end, is therefore no sign that it's stable. In the other limit, if its carbon can also become graphite with no barrier, which may be too easy, the precursor alone first goes on depositing at 200 °C in rev-vdW-DF2. Only bare C atoms and chains become graphite, so any other fragments can jam the face, and delay that by over 100 K.", "rev-vdW-DF2": 473.0, "r²SCAN+rVV10": 498.0, "optB88-vdW": 473.0}, {"member": "Ru(acac)2(CO)2", "note": "No temperature can be given in RPBE. The precursor's carbon has no sink in the model's main runs, so any that stays shuts the face, and limits the growth by assumption. A lack of deposition by the precursor alone, or a window's upper end, is therefore no sign that it's stable. In the other limit, if its carbon can also become graphite with no barrier, which may be too easy, the precursor alone first goes on depositing at 450 °C in rev-vdW-DF2. Only bare C atoms and chains become graphite, so any other fragments can jam the face, and delay that by over 100 K.", "rev-vdW-DF2": 723.0, "r²SCAN+rVV10": 773.0, "optB88-vdW": 773.0}, {"member": "Ru(acac)3", "note": "No temperature can be given in RPBE. With shared crowding, 723 K. As the precursor lands, a ligand already lets go of much of its hold on the metal, so its binding includes that, and its first barriers aren't those of the whole molecule. Whether a search finds such a form is partly chance, and can make similar precursors' binding differ by over 2 eV. The precursor's carbon has no sink in the model's main runs, so any that stays shuts the face, and limits the growth by assumption. A lack of deposition by the precursor alone, or a window's upper end, is therefore no sign that it's stable. In the other limit, if its carbon can also become graphite with no barrier, which may be too easy, the precursor alone first goes on depositing at 500 °C in rev-vdW-DF2. Only bare C atoms and chains become graphite, so any other fragments can jam the face, and delay that by over 100 K.", "rev-vdW-DF2": 773.0, "r²SCAN+rVV10": 748.0, "optB88-vdW": 798.0}, {"member": "Ru(chd)(CO)3", "note": "Any metal from the precursor by itself grows at this compound face's rates, though it would soon cover the face, so such growth may be false. The precursor's carbon has no sink in the model's main runs, so any that stays shuts the face, and limits the growth by assumption. A lack of deposition by the precursor alone, or a window's upper end, is therefore no sign that it's stable. In the other limit, if its carbon can also become graphite with no barrier, which may be too easy, the precursor alone first goes on depositing at 175 °C in rev-vdW-DF2. Only bare C atoms and chains become graphite, so any other fragments can jam the face, and delay that by over 100 K.", "rev-vdW-DF2": 448.0, "r²SCAN+rVV10": 473.0, "optB88-vdW": 423.0, "RPBE": 448.0}, {"member": "Ru(dmbd)(CO)3", "note": "The precursor's carbon has no sink in the model's main runs, so any that stays shuts the face, and limits the growth by assumption. A lack of deposition by the precursor alone, or a window's upper end, is therefore no sign that it's stable. In the other limit, if its carbon can also become graphite with no barrier, which may be too easy, the precursor alone first goes on depositing at 175 °C in rev-vdW-DF2. Only bare C atoms and chains become graphite, so any other fragments can jam the face, and delay that by over 100 K.", "rev-vdW-DF2": 448.0, "r²SCAN+rVV10": 473.0, "optB88-vdW": 448.0, "RPBE": 523.0}, {"member": "Ru(tmm)(CO)3", "note": "With shared crowding, 448 K. The precursor's carbon has no sink in the model's main runs, so any that stays shuts the face, and limits the growth by assumption. A lack of deposition by the precursor alone, or a window's upper end, is therefore no sign that it's stable. In the other limit, if its carbon can also become graphite with no barrier, which may be too easy, the precursor alone first goes on depositing at 150 °C in rev-vdW-DF2. Only bare C atoms and chains become graphite, so any other fragments can jam the face, and delay that by over 100 K.", "rev-vdW-DF2": 423.0, "r²SCAN+rVV10": 423.0, "optB88-vdW": 423.0, "RPBE": 423.0}, {"member": "Ru3(CO)12", "note": "Perhaps lower in RPBE. Any metal from the precursor by itself grows at this compound face's rates, though it would soon cover the face, so such growth may be false. The precursor's carbon has no sink in the model's main runs, so any that stays shuts the face, and limits the growth by assumption. A lack of deposition by the precursor alone, or a window's upper end, is therefore no sign that it's stable. In the other limit, if its carbon can also become graphite with no barrier, which may be too easy, the precursor alone first goes on depositing at 150 °C in rev-vdW-DF2. Only bare C atoms and chains become graphite, so any other fragments can jam the face, and delay that by over 100 K.", "rev-vdW-DF2": 423.0, "r²SCAN+rVV10": 473.0, "optB88-vdW": 398.0, "RPBE": 323.0}, {"member": "RuCp2", "note": "No temperature can be given in RPBE. The precursor's carbon has no sink in the model's main runs, so any that stays shuts the face, and limits the growth by assumption. A lack of deposition by the precursor alone, or a window's upper end, is therefore no sign that it's stable. In the other limit, if its carbon can also become graphite with no barrier, which may be too easy, the precursor alone first goes on depositing at 250 °C in rev-vdW-DF2. Only bare C atoms and chains become graphite, so any other fragments can jam the face, and delay that by over 100 K.", "rev-vdW-DF2": 523.0, "r²SCAN+rVV10": 548.0, "optB88-vdW": 548.0}, {"member": "[RuCl2(CO)3]2", "note": "Any metal from the precursor by itself grows at this compound face's rates, though it would soon cover the face, so such growth may be false. The precursor's carbon has no sink in the model's main runs, so any that stays shuts the face, and limits the growth by assumption. A lack of deposition by the precursor alone, or a window's upper end, is therefore no sign that it's stable. In the other limit, if its carbon can also become graphite with no barrier, which may be too easy, the precursor alone first goes on depositing at 300 °C in rev-vdW-DF2. Only bare C atoms and chains become graphite, so any other fragments can jam the face, and delay that by over 100 K. RuCl3 (which is assumed to be as volatile as RuI3) leaves as fast as its vapour pressure in the model allows at 425 to 525 °C in rev-vdW-DF2; 375 to 625 °C in r²SCAN+rVV10; 425 to 500 °C in optB88-vdW. That rate is an upper bound, and the pressure can be several powers of ten off, so any etching, onset or end of growth there is unsure.", "rev-vdW-DF2": 573.0, "r²SCAN+rVV10": 648.0, "optB88-vdW": 598.0, "RPBE": 523.0}], "agreement": {"margin": 25.0, "all methods but RPBE": {"on_each_member's_sign": {"agree": 12, "disagree": 0}, "on_each_pair's_order": {"agree": 45, "disagree": 1, "too_close_to_tell": 20}}, "all methods": {"on_each_member's_sign": {"agree": 12, "disagree": 0}, "on_each_pair's_order": {"agree": 44, "disagree": 2, "too_close_to_tell": 20}}, "r²SCAN+rVV10 against rev-vdW-DF2": {"on_each_member's_sign": {"agree": 12, "disagree": 0}, "on_each_pair's_order": {"agree": 46, "disagree": 0, "too_close_to_tell": 20}, "mean_difference": 25.0, "mean_absolute_difference_as_percent_of_the_mean_size": 7.2, "mean_absolute_difference_in_changes_between_members_as_percent_of_their_mean_size": 32.4}, "optB88-vdW against rev-vdW-DF2": {"on_each_member's_sign": {"agree": 12, "disagree": 0}, "on_each_pair's_order": {"agree": 50, "disagree": 0, "too_close_to_tell": 16}, "mean_difference": 8.33, "mean_absolute_difference_as_percent_of_the_mean_size": 4.0, "mean_absolute_difference_in_changes_between_members_as_percent_of_their_mean_size": 24.1}, "RPBE against rev-vdW-DF2": {"on_each_member's_sign": {"agree": 6, "disagree": 0}, "on_each_pair's_order": {"agree": 6, "disagree": 0, "too_close_to_tell": 9}, "mean_difference": -25.0, "mean_absolute_difference_as_percent_of_the_mean_size": 11.1, "mean_absolute_difference_in_changes_between_members_as_percent_of_their_mean_size": 117.9}}}, {"quantity": "the width of the film's window of self-limited growth up to 400 °C, in K (25 for each temperature in it)", "methods_and_checks": ["Our own mean-field simulations of thermal ALD on one face of the film, every 25 °C from 50 to 650 °C, with rate constants from plane-wave DFT: rev-vdW-DF2's structures and vibrations, and each functional's single points. Doses are 10 Pa of the precursor for 2 s and 100 Pa of each co-reactant for 10 s. optB88-vdW is close kin to rev-vdW-DF2, and RPBE has no dispersion, which can give a molecule a false barrier to landing. The model has only the film's own surface and buries free carbon only where a quantity says so, so it can miss the decomposition that ends a real window. It assumes that by-products never return, so that an uphill cycle can run, that a dose of Si or B limits itself, and that just one layer of a compound film can react in a cycle, and mixes freely. It also assumes that H and a co-reactant's own species don't crowd the precursor's, though in DFT's layers they do. Many windows rest on that, so a note gives rev-vdW-DF2's value with shared crowding where it differs. Each cycle has its own list of steps, whose choice can change a carbon-bearing precursor's growth hundreds of times, and decide whether there is any. A full layer can jam, since a step's products need their whole size in it, which can give a false lack of growth. Growth can be very sensitive to those sizes: making one residue 7% smaller cut one cycle's a hundredfold, and giving fragments that differ only in H their own sizes, in place of one, moved some onsets by over 200 K, in several functionals alike. Growth counts as the film's where it's near its composition, the precursor doesn't go on depositing with its residues, and no one foreign solid stays favoured, with over one atom a nm² of its foreign elements on the face, through all the doses (in unlimited growth, the precursor's) of the last cycle, or of most of the last ones where they swing. One usually is after some dose, so a real film may be impure. Growth doesn't count as self-limited where a longer dose of the precursor, or of a co-reactant with Al or Zn, was found to raise the deposit steeply, to several layers. All four functionals put every checked deposition from a halide, a carbonyl or RuO4 too far uphill, by about half of its enthalpy's mean size, so a lack of growth, or etching, may be false even where they agree. This model missed our pass mark against published processes (70% of each outcome right, and temperatures within 50 K, better than guessing their median and 75% in order). So did an earlier version, whose cases guided its changes. It ran at its own doses, on flat faces, and is fitted to no case, but wasn't built blind to any. Growth counted, self-limited or not, at any temperature that the paper tried, unless one foreign solid stayed favoured. The figures are rev-vdW-DF2's. Its new cases are too few for a pass. Of 6 processes that grew the metal, it grew it in 3, but all of those are just old cases with one more dose. In 6 that grew an oxide or a nitride, it grew no metal, but nothing else either. For 7 precursors, its temperatures of decomposition were a mean 219 K from the published ones (42% of the absolute temperature; +162 K with its sign), or 120 K (23%; +40 K) if their carbon can become graphite, against 85 K for guessing their median. Many of the published ones are only upper bounds, and one is disputed. On the old cases, which are no test of the changes, it grew the metal in 19 of the 24 that did (RPBE in 4, and rev-vdW-DF2 in 2 if every adsorbate crowds every other), and wrongly in 3 of the 11 that didn't. It was off by 78 K (16%; +58 K) in 18 lowest reported temperatures of growth, against 47 K for guessing, and by 267 K (50%; +255 K) in 8 of decomposition, or 126 K (24%; +37 K) with graphite, against 86 K. Temperatures outside 50 to 650 °C count as those ends, and without graphite 9 of the 15 precursors didn't decompose below 650 °C. Most of the processes that grew the metal burn the ligands of Ru, Rh or Ir, and none confirms the model's growth from a chloride, or of a silicide or an aluminide. The model also missed our pass mark on published processes for Co, Cu, Ni, Pt, W and four nitrides, with no silicide or aluminide among them. They were listed beforehand, but the model was then changed after runs on closely related cycles, and a few weren't calculated. In rev-vdW-DF2 it grew the metal in 13 of 15 that did (7 if every adsorbate crowds every other, and 4 in RPBE), though two of those were only a Cu precursor's own decomposition. The count stayed at 13 until more of nitrogen's steps were added, which made it 14, but that came after these results had been seen, so the gain is no test. It grew the metal in just 2 of 12 more that had been set aside as poorer tests. It grew a conducting nitride in 2 of 10 that did, and only from 450 °C. Of 28 that gave an oxide, another nitride or nothing, it wrongly grew the conductor in 11 (4 with that crowding), and nothing in 14. With O₂ or O₃ as the only co-reactant, all 12 processes of Co, Cu, Ni and W really gave oxides, but it gave the metal in 7. It was off by a mean 122 K (23% of the absolute temperature; +89 K with its sign) in 11 lowest reported temperatures of growth, most of all on the nitrides, against 79 K for guessing their median. In 11 temperatures of decomposition, many only bounds and none on Cu or Ni, it was off by 264 K (51%; +264 K), or 135 K (26%; +84 K) with graphite, against 66 K. Those figures count as 650 °C the 2 that didn't grow below that, and the 7 that didn't decompose (1 with graphite)."], "members": [{"member": "Ru(C6H6)(chd)", "note": "The precursor's carbon has no sink in the model's main runs, so any that stays shuts the face, and limits the growth by assumption. A lack of deposition by the precursor alone, or a window's upper end, is therefore no sign that it's stable. In the other limit, if its carbon can also become graphite with no barrier, which may be too easy, the precursor alone first goes on depositing at 250 °C in rev-vdW-DF2. Only bare C atoms and chains become graphite, so any other fragments can jam the face, and delay that by over 100 K.", "rev-vdW-DF2": 0.0, "r²SCAN+rVV10": 0.0, "optB88-vdW": 0.0, "RPBE": 0.0}, {"member": "Ru(CO)5", "note": "Any metal from the precursor by itself grows at this compound face's rates, though it would soon cover the face, so such growth may be false. The precursor's carbon has no sink in the model's main runs, so any that stays shuts the face, and limits the growth by assumption. A lack of deposition by the precursor alone, or a window's upper end, is therefore no sign that it's stable. In the other limit, if its carbon can also become graphite with no barrier, which may be too easy, the precursor alone first goes on depositing at 125 °C in rev-vdW-DF2. Only bare C atoms and chains become graphite, so any other fragments can jam the face, and delay that by over 100 K.", "rev-vdW-DF2": 0.0, "r²SCAN+rVV10": 0.0, "optB88-vdW": 0.0, "RPBE": 0.0}, {"member": "Ru(EtCp)2", "note": "The precursor's carbon has no sink in the model's main runs, so any that stays shuts the face, and limits the growth by assumption. A lack of deposition by the precursor alone, or a window's upper end, is therefore no sign that it's stable. In the other limit, if its carbon can also become graphite with no barrier, which may be too easy, the precursor alone first goes on depositing at 225 °C in rev-vdW-DF2. Only bare C atoms and chains become graphite, so any other fragments can jam the face, and delay that by over 100 K.", "rev-vdW-DF2": 0.0, "r²SCAN+rVV10": 0.0, "optB88-vdW": 0.0, "RPBE": 0.0}, {"member": "Ru(Me-amd)2(CO)2", "note": "As the precursor lands, a ligand already lets go of much of its hold on the metal, so its binding includes that, and its first barriers aren't those of the whole molecule. Whether a search finds such a form is partly chance, and can make similar precursors' binding differ by over 2 eV. The precursor's carbon has no sink in the model's main runs, so any that stays shuts the face, and limits the growth by assumption. A lack of deposition by the precursor alone, or a window's upper end, is therefore no sign that it's stable. In the other limit, if its carbon can also become graphite with no barrier, which may be too easy, the precursor alone first goes on depositing at 200 °C in rev-vdW-DF2. Only bare C atoms and chains become graphite, so any other fragments can jam the face, and delay that by over 100 K.", "rev-vdW-DF2": 0.0, "r²SCAN+rVV10": 0.0, "optB88-vdW": 0.0, "RPBE": 0.0}, {"member": "Ru(acac)2(CO)2", "note": "The precursor's carbon has no sink in the model's main runs, so any that stays shuts the face, and limits the growth by assumption. A lack of deposition by the precursor alone, or a window's upper end, is therefore no sign that it's stable. In the other limit, if its carbon can also become graphite with no barrier, which may be too easy, the precursor alone first goes on depositing at 450 °C in rev-vdW-DF2. Only bare C atoms and chains become graphite, so any other fragments can jam the face, and delay that by over 100 K.", "rev-vdW-DF2": 0.0, "r²SCAN+rVV10": 0.0, "optB88-vdW": 0.0, "RPBE": 0.0}, {"member": "Ru(acac)3", "note": "As the precursor lands, a ligand already lets go of much of its hold on the metal, so its binding includes that, and its first barriers aren't those of the whole molecule. Whether a search finds such a form is partly chance, and can make similar precursors' binding differ by over 2 eV. The precursor's carbon has no sink in the model's main runs, so any that stays shuts the face, and limits the growth by assumption. A lack of deposition by the precursor alone, or a window's upper end, is therefore no sign that it's stable. In the other limit, if its carbon can also become graphite with no barrier, which may be too easy, the precursor alone first goes on depositing at 500 °C in rev-vdW-DF2. Only bare C atoms and chains become graphite, so any other fragments can jam the face, and delay that by over 100 K.", "rev-vdW-DF2": 0.0, "r²SCAN+rVV10": 0.0, "optB88-vdW": 0.0, "RPBE": 0.0}, {"member": "Ru(chd)(CO)3", "note": "Any metal from the precursor by itself grows at this compound face's rates, though it would soon cover the face, so such growth may be false. The precursor's carbon has no sink in the model's main runs, so any that stays shuts the face, and limits the growth by assumption. A lack of deposition by the precursor alone, or a window's upper end, is therefore no sign that it's stable. In the other limit, if its carbon can also become graphite with no barrier, which may be too easy, the precursor alone first goes on depositing at 175 °C in rev-vdW-DF2. Only bare C atoms and chains become graphite, so any other fragments can jam the face, and delay that by over 100 K. In rev-vdW-DF2 at 225 to 250 °C a dose converts or removes nearly all of the main solid in the one layer within reach, so with a deeper reach it might go on.", "rev-vdW-DF2": 0.0, "r²SCAN+rVV10": 0.0, "optB88-vdW": 0.0, "RPBE": 0.0}, {"member": "Ru(dmbd)(CO)3", "note": "The precursor's carbon has no sink in the model's main runs, so any that stays shuts the face, and limits the growth by assumption. A lack of deposition by the precursor alone, or a window's upper end, is therefore no sign that it's stable. In the other limit, if its carbon can also become graphite with no barrier, which may be too easy, the precursor alone first goes on depositing at 175 °C in rev-vdW-DF2. Only bare C atoms and chains become graphite, so any other fragments can jam the face, and delay that by over 100 K.", "rev-vdW-DF2": 0.0, "r²SCAN+rVV10": 0.0, "optB88-vdW": 0.0, "RPBE": 0.0}, {"member": "Ru(tmm)(CO)3", "note": "The precursor's carbon has no sink in the model's main runs, so any that stays shuts the face, and limits the growth by assumption. A lack of deposition by the precursor alone, or a window's upper end, is therefore no sign that it's stable. In the other limit, if its carbon can also become graphite with no barrier, which may be too easy, the precursor alone first goes on depositing at 150 °C in rev-vdW-DF2. Only bare C atoms and chains become graphite, so any other fragments can jam the face, and delay that by over 100 K. In rev-vdW-DF2 at 250 to 400 °C a dose converts or removes nearly all of the main solid in the one layer within reach, so with a deeper reach it might go on.", "rev-vdW-DF2": 0.0, "r²SCAN+rVV10": 0.0, "optB88-vdW": 0.0, "RPBE": 0.0}, {"member": "Ru3(CO)12", "note": "Any metal from the precursor by itself grows at this compound face's rates, though it would soon cover the face, so such growth may be false. The precursor's carbon has no sink in the model's main runs, so any that stays shuts the face, and limits the growth by assumption. A lack of deposition by the precursor alone, or a window's upper end, is therefore no sign that it's stable. In the other limit, if its carbon can also become graphite with no barrier, which may be too easy, the precursor alone first goes on depositing at 150 °C in rev-vdW-DF2. Only bare C atoms and chains become graphite, so any other fragments can jam the face, and delay that by over 100 K.", "rev-vdW-DF2": 0.0, "r²SCAN+rVV10": 0.0, "optB88-vdW": 0.0, "RPBE": 0.0}, {"member": "RuCl4", "note": "Any metal from the precursor by itself grows at this compound face's rates, though it would soon cover the face, so such growth may be false. No calculated solid limits how fast AlHCl2 can leave, so that volatility is assumed. AlCl or AlCl3 or RuCl3 (which is assumed to be as volatile as RuI3) leaves as fast as its vapour pressure in the model allows at 175 to 250 and 400 to 600 °C in rev-vdW-DF2; 275 to 600 °C in r²SCAN+rVV10; 75, 150 to 225 and 425 to 650 °C in optB88-vdW; 100 °C in RPBE. That rate is an upper bound, and the pressure can be several powers of ten off, so any etching, onset or end of growth there is unsure. Each functional takes free RuCl4 at its own lowest spin, with 0 unpaired electrons in rev-vdW-DF2, but 4 in r²SCAN+rVV10. On the face they all began from rev-vdW-DF2's spin, so one that favours another may bind it too weakly, by up to several tenths of an eV. At 175 to 200 °C in rev-vdW-DF2; 275 to 300 °C in r²SCAN+rVV10; 150 to 175 °C in optB88-vdW; 50 °C in RPBE the cycles don't settle, but swing, and their mean is given. Such swings need the model's uniform layer, and may not be real. In rev-vdW-DF2 at 125 to 400 °C a dose converts or removes nearly all of the main solid in the one layer within reach, so with a deeper reach it might go on.", "rev-vdW-DF2": 0.0, "r²SCAN+rVV10": 0.0, "optB88-vdW": 0.0, "RPBE": 0.0}, {"member": "RuCp2", "note": "The precursor's carbon has no sink in the model's main runs, so any that stays shuts the face, and limits the growth by assumption. A lack of deposition by the precursor alone, or a window's upper end, is therefore no sign that it's stable. In the other limit, if its carbon can also become graphite with no barrier, which may be too easy, the precursor alone first goes on depositing at 250 °C in rev-vdW-DF2. Only bare C atoms and chains become graphite, so any other fragments can jam the face, and delay that by over 100 K.", "rev-vdW-DF2": 0.0, "r²SCAN+rVV10": 0.0, "optB88-vdW": 0.0, "RPBE": 0.0}, {"member": "RuF5", "note": "No calculated solid limits how fast AlHF2 can leave, so that volatility is assumed. AlF or AlF3 leaves as fast as its vapour pressure in the model allows at 300 to 500 °C in rev-vdW-DF2; 425 to 650 °C in r²SCAN+rVV10; 250, 300 to 325 and 400 to 550 °C in optB88-vdW; 150 to 225 °C in RPBE. That rate is an upper bound, and the pressure can be several powers of ten off, so any etching, onset or end of growth there is unsure. At 300 to 325 °C in rev-vdW-DF2; 300 and 400 °C in optB88-vdW; 175 to 200 °C in RPBE the cycles don't settle, but swing, and their mean is given. Such swings need the model's uniform layer, and may not be real. In rev-vdW-DF2 at 300 to 400 °C a dose converts or removes nearly all of the main solid in the one layer within reach, so with a deeper reach it might go on.", "rev-vdW-DF2": 0.0, "r²SCAN+rVV10": 0.0, "optB88-vdW": 0.0, "RPBE": 0.0}, {"member": "RuH2(PF3)4", "note": "Any metal from the precursor by itself grows at this compound face's rates, though it would soon cover the face, so such growth may be false.", "rev-vdW-DF2": 0.0, "r²SCAN+rVV10": 0.0, "optB88-vdW": 0.0, "RPBE": 0.0}, {"member": "RuO4", "note": "RuO3 leaves as fast as its vapour pressure in the model allows at 425 to 450 °C in rev-vdW-DF2; 625 to 650 °C in r²SCAN+rVV10; 450 to 475 and 525 °C in optB88-vdW. That rate is an upper bound, and the pressure can be several powers of ten off, so any etching, onset or end of growth there is unsure. In rev-vdW-DF2 at 300 to 400 °C a dose converts or removes nearly all of the main solid in the one layer within reach, so with a deeper reach it might go on. Near or below the simulated amounts of O*, DFT's layers rebuild the face or react, so their saturation is unsure, and a real face may go on reacting.", "rev-vdW-DF2": 0.0, "r²SCAN+rVV10": 0.0, "optB88-vdW": 0.0, "RPBE": 0.0}, {"member": "[RuCl2(CO)3]2", "note": "Any metal from the precursor by itself grows at this compound face's rates, though it would soon cover the face, so such growth may be false. The precursor's carbon has no sink in the model's main runs, so any that stays shuts the face, and limits the growth by assumption. A lack of deposition by the precursor alone, or a window's upper end, is therefore no sign that it's stable. In the other limit, if its carbon can also become graphite with no barrier, which may be too easy, the precursor alone first goes on depositing at 300 °C in rev-vdW-DF2. Only bare C atoms and chains become graphite, so any other fragments can jam the face, and delay that by over 100 K. No calculated solid limits how fast AlHCl2 can leave, so that volatility is assumed. AlCl or RuCl3 (which is assumed to be as volatile as RuI3) leaves as fast as its vapour pressure in the model allows at 200 to 225 and 425 to 525 °C in rev-vdW-DF2; 300 to 625 °C in r²SCAN+rVV10; 150 to 225 and 425 to 500 °C in optB88-vdW. That rate is an upper bound, and the pressure can be several powers of ten off, so any etching, onset or end of growth there is unsure. At 275 to 300 °C in r²SCAN+rVV10; 50 °C in optB88-vdW the cycles don't settle, but swing, and their mean is given. Such swings need the model's uniform layer, and may not be real. In rev-vdW-DF2 at 100 to 400 °C a dose converts or removes nearly all of the main solid in the one layer within reach, so with a deeper reach it might go on.", "rev-vdW-DF2": 0.0, "r²SCAN+rVV10": 0.0, "optB88-vdW": 0.0, "RPBE": 0.0}], "agreement": {"margin": 25.0, "all methods but RPBE": {"on_each_member's_sign": {"agree": 0, "disagree": 0, "too_close_to_tell": 16}, "on_each_pair's_order": {"agree": 0, "disagree": 0, "too_close_to_tell": 120}}, "all methods": {"on_each_member's_sign": {"agree": 0, "disagree": 0, "too_close_to_tell": 16}, "on_each_pair's_order": {"agree": 0, "disagree": 0, "too_close_to_tell": 120}}, "r²SCAN+rVV10 against rev-vdW-DF2": {"on_each_member's_sign": {"agree": 0, "disagree": 0, "too_close_to_tell": 16}, "on_each_pair's_order": {"agree": 0, "disagree": 0, "too_close_to_tell": 120}, "mean_difference": 0.0, "mean_absolute_difference_as_percent_of_the_mean_size": null, "mean_absolute_difference_in_changes_between_members_as_percent_of_their_mean_size": null}, "optB88-vdW against rev-vdW-DF2": {"on_each_member's_sign": {"agree": 0, "disagree": 0, "too_close_to_tell": 16}, "on_each_pair's_order": {"agree": 0, "disagree": 0, "too_close_to_tell": 120}, "mean_difference": 0.0, "mean_absolute_difference_as_percent_of_the_mean_size": null, "mean_absolute_difference_in_changes_between_members_as_percent_of_their_mean_size": null}, "RPBE against rev-vdW-DF2": {"on_each_member's_sign": {"agree": 0, "disagree": 0, "too_close_to_tell": 16}, "on_each_pair's_order": {"agree": 0, "disagree": 0, "too_close_to_tell": 120}, "mean_difference": 0.0, "mean_absolute_difference_as_percent_of_the_mean_size": null, "mean_absolute_difference_in_changes_between_members_as_percent_of_their_mean_size": null}}}]}